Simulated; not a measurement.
{"formula": "Ni6Sn2P", "space_group": "P-62m", "property": "Bader charges", "method": {"name": "r²SCAN, with Bader's analysis of the density", "program": "our DFT code", "known_error": "In our tests on over 100 crystals, our DFT code's and VASP's mean charges of an element differed by 0.01 e in the median, and by about 0.3 e at most, in perchlorates, where our DFT code's match a calculation with all the electrons."}, "notes": ["A Bader charge is not an oxidation state: in a salt it's usually smaller, and in an alloy it also counts how the atoms share the space.", "Our own script averages the atoms' charges, and gives any maximum of the density on a bond between two like atoms of a non-metal or metalloid to those atoms.", "Electrons between the atoms, as in an electride, count as an atom's unless the density has a maximum there.", "The values leave out spin–orbit coupling."], "values": {"mean_charges_e": {"Ni": -0.03, "Sn": 0.28, "P": -0.37}, "mean_basin_volumes_Å3": {"Ni": 11.8, "Sn": 17.4, "P": 11.9}}, "structure": {"cell": {"a": 6.438, "c": 3.278}, "sites": [["Ni", "3f", 0.2336, 0, 0], ["Ni", "3g", 0.6432, 0, 0.5], ["Sn", "2c", "1/3", "2/3", 0], ["P", "1b", 0, 0, 0.5]], "relaxed_in": "r²SCAN", "starting_structure": "a guess, made by putting other elements into another crystal's structure, and relaxing or resizing it with learned potentials"}, "ground_state": {"method": "r²SCAN", "program": "our DFT code", "energy_above_hull_meV_per_atom": 73, "magnetic_order": "none"}, "run_times": {"this_property": ["Our DFT code, r²SCAN single point with Bader charges (9 atoms, 960 k-points): 69 s on 4 vCPUs (Intel Xeon)."]}}